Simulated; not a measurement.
{"property": "how strain changes a point defect's energies", "host": "α-Al2O3", "formula": "Al2O3", "defect": "Li on a site of Al", "symbol": "Li_Al", "method": "Plane-wave PAW DFT, in a supercell of 190 sites with one k-point away from Γ, Gaussian smearing of 0.01 eV and no symmetry, at 0 K and without vibrations, dispersion or spin–orbit coupling. Each charge starts from its own lowest site, structure and spin, which a search of many sites, rebonded shapes and random moves had found in r²SCAN and HSE06, without strain and with an older build. HSE06 relaxed the atoms to 0.005 eV/Å without strain, and to 0.01 at each strain of the series. DD-r²SCAN, r²SCAN and HSEsol each moved the atoms again, without strain. Each method has its own lattice and elastic constants, and its cutoff's middle is 510 eV in HSE06, 570 eV in DD-r²SCAN, 570 eV in r²SCAN and 570 eV in HSEsol. DD-r²SCAN is a dielectric-dependent global hybrid on r²SCAN, whose 32.2% of exact exchange is the inverse of r²SCAN's optical permittivity. G₀W₀ gives only the slope of the host's gap, on r²SCAN's orbitals and lattice and among 4×4×4 k-points. Each relaxed cell was searched for lower electronic states, with an open shell's net spin held. A strained one starts from the unstrained structure and magnetic order, so another form may come lower under strain. Dipoles come from the stress less the perfect supercell's, averaged over the defect's own symmetry. Charged formation energies have Kumagai and Oba's correction, with r²SCAN's static permittivity and its slope in the strain. Their dipoles take the band edge's own slope, in place of the program's estimated offset.", "known_error": "Against measurements, and as a share of their mean size, HSE06 missed the volumes of 12 dopants in Si, Ge, GaAs and diamond by 20% on average, the pressure shifts of 16 levels in Si, Ge, GaAs and InP by 19%, and the traceless dipoles of 6 defects in Si and diamond by 26%, with every clear sign right. Most of those levels' shifts are largely the band's own. No other host was checked, and so no oxide or nitride.", "definitions": "Strain and stress are positive in tension. The conventional cell's a lies along x and its b in the plane of x and y, and tensors are listed as xx, yy, zz, yz, xz and xy. The elastic dipole is minus the formation energy's slope in the strain, with the atoms' chemical potentials fixed. The relaxation volume is that energy's slope in the pressure, where 1 Å³ is 6.24 meV/GPa. It's the crystal's change of volume at a fixed number of sites. An atom's listed neighbours are only its nearest, and may leave out bonds that are over about a tenth longer. A charged defect's values depend on where its electrons go, and have the Fermi level tied to the valence band's top unless they name the conduction band. Where a strain splits either edge, dipoles and slopes take its mean, while the series takes the highest valence state and the lowest conduction one. Under biaxial strain the crystal is a film on the named plane with a free face, and under uniaxial stress a bar along the named direction with free sides, both by linear elasticity. Slopes are for the printed orientation under each equivalent plane or direction. The series takes at each sign the one that lowers the energy most, as if the defect could turn. Each charge is oriented and turned by itself, so the difference of two charges' printed slopes needn't be a level's. The values hold only for the printed form and its copies under the host's symmetry. Any form on an unlike site or along an unlike bond wasn't strained, though it can lie close in energy and have slopes of the other sign.", "notes": ["By the search it can also take the charge +1 and +2, at which it wasn't strained.", "All the methods share a supercell and k-point that needn't have the host's symmetry. Where an unpaired electron has nearly equal orbitals to choose from, that can pick one or turn the dipole.", "r²SCAN has no value for the charge -1, since its spin was shared out differently."], "host_crystal": {"space_group": "R-3c", "a_b_c_Å": {"HSE06": [4.753, 4.753, 12.98], "DD-r²SCAN": [4.719, 4.719, 12.89], "r²SCAN": [4.759, 4.759, 12.996], "HSEsol": [4.73, 4.73, 12.906]}, "volume_per_atom_Å3": {"HSE06": 8.46, "DD-r²SCAN": 8.29, "r²SCAN": 8.5, "HSEsol": 8.34}, "bulk_modulus_GPa": {"HSE06": 258, "DD-r²SCAN": 277, "r²SCAN": 255, "HSEsol": 266}, "elastic_constants_in_HSE06_GPa": {"C11": 500, "C12": 166, "C13": 121, "C14": 21, "C24": -21, "C33": 503, "C44": 150, "C56": 21, "C66": 167}, "band_gap_eV": {"HSE06": 8.17, "DD-r²SCAN": 10.51, "r²SCAN": 7.15, "HSEsol": 8.29}, "gap_under_pressure_meV_per_GPa": {"HSE06": 51.3, "DD-r²SCAN": 50.2, "r²SCAN": 49.6, "HSEsol": 49.6, "G₀W₀": 56.8}, "dipole_to_add_per_unit_charge_for_the_conduction_band_in_HSE06_eV": [17.6, 17.6, 5.3, 0.0, 0.0, 0.0]}, "states": [{"charge": 0, "net_spin_μB": 0, "structure_in_HSE06": {"point_group_within_0.1_Å": "1", "in_words": "One Li has 5 O at 1.80 to 2.08 Å and 1 Al at 2.54 Å, and lies 0.32 Å from a site of Al, which in the perfect crystal has 6 neighbours at a mean 1.91 Å. The host's other largest moves are O by 0.81 Å and O by 0.52 Å.", "nearest_atoms_Å": ["Li 0.00 0.00 0.00", "O -0.91 1.38 0.72", "O 1.65 -0.38 0.76", "O -0.58 -1.78 0.07", "O 0.57 1.04 -1.55", "O 0.33 -1.75 -1.09", "Al -0.17 2.45 -0.64"]}, "Bader_charges_and_volumes_in_HSE06": "Li +0.88 e and 2.5 Å³; the perfect host's Al +2.59 e and 3.1 Å³; the perfect host's O -1.72 e and 12.0 Å³", "elastic_dipole_eV": {"HSE06": [9.0, 7.6, 2.3, 0.5, 7.1, -2.3], "DD-r²SCAN": [9.0, 7.7, 2.0, 0.5, 7.4, -2.4], "r²SCAN": [8.9, 7.4, 2.1, 0.4, 7.1, -2.2], "HSEsol": [8.4, 7.4, 1.9, 0.6, 7.0, -2.2]}, "relaxation_volume_Å3": {"HSE06": 3.8, "DD-r²SCAN": 3.5, "r²SCAN": 3.8, "HSEsol": 3.5}, "slopes_of_the_formation_energy": {"meV_per_%_of_biaxial_strain": {"(0 0 1)": {"HSE06": -155, "DD-r²SCAN": -157, "r²SCAN": -153, "HSEsol": -149}}, "meV_per_%_of_strain_under_uniaxial_stress": {"[1 0 0]": {"HSE06": -63, "DD-r²SCAN": -63, "r²SCAN": -62, "HSEsol": -58}, "[0 1 0]": {"HSE06": -87, "DD-r²SCAN": -90, "r²SCAN": -86, "HSEsol": -85}, "[1 1 0]": {"HSE06": -13, "DD-r²SCAN": -13, "r²SCAN": -13, "HSEsol": -14}}}}, {"charge": -1, "net_spin_μB": 1, "structure_in_HSE06": {"point_group_within_0.04_Å": "1", "in_words": "One Li has 3 O at 1.83 to 1.90 Å, and lies 0.26 Å from a site of Al, which in the perfect crystal has 6 neighbours at a mean 1.91 Å. The largest moments, in μB, are 0.71 on O.", "nearest_atoms_Å": ["Li 0.00 0.00 0.00", "O -0.75 1.54 0.63", "O -0.95 -1.53 0.60", "O 1.78 -0.22 0.62", "O 0.86 -1.45 -1.73"]}, "Bader_charges_and_volumes_in_HSE06": "Li +0.89 e and 2.7 Å³", "elastic_dipole_eV": {"HSE06": [9.8, 9.5, 0.8, -0.3, 1.7, 0.3], "DD-r²SCAN": [10.1, 10.0, 1.2, 0.1, 2.0, 0.1], "HSEsol": [9.4, 9.1, 0.2, -0.5, 1.6, 0.4]}, "relaxation_volume_Å3": {"HSE06": 4.0, "DD-r²SCAN": 4.0, "HSEsol": 3.6}, "relaxation_volume_with_the_Fermi_level_at_the_conduction_band_Å3": {"HSE06": -4.2, "DD-r²SCAN": -4.0, "HSEsol": -4.3}, "slopes_of_the_formation_energy": {"meV_per_%_of_biaxial_strain": {"(0 0 1)": {"HSE06": -188, "DD-r²SCAN": -195, "HSEsol": -184}}, "meV_per_%_of_strain_under_uniaxial_stress": {"[1 0 0]": {"HSE06": -68, "DD-r²SCAN": -69, "HSEsol": -68}, "[0 1 0]": {"HSE06": -64, "DD-r²SCAN": -71, "HSEsol": -61}, "[1 1 0]": {"HSE06": -66, "DD-r²SCAN": -67, "HSEsol": -65}}}}, {"charge": -2, "net_spin_μB": 0, "structure_in_HSE06": {"point_group_within_0.1_Å": "3", "in_words": "One Li has 3 O at 1.91 Å, 3 O at 2.18 Å and 4 Al at 2.66 to 2.72 Å, and lies 0.16 Å from a site of Al, which in the perfect crystal has 6 neighbours at a mean 1.91 Å.", "nearest_atoms_Å": ["Li 0.00 0.00 0.00", "O -0.76 1.60 0.72", "O 1.76 -0.14 0.72", "O -1.00 -1.46 0.72", "O 0.76 -1.32 -1.56", "O -1.52 0.00 -1.56", "O 0.76 1.31 -1.56", "Al 0.00 0.00 -2.66", "Al 0.00 2.64 -0.63", "Al 2.29 -1.32 -0.63", "Al -2.29 -1.32 -0.63"]}, "Bader_charges_and_volumes_in_HSE06": "Li +0.89 e and 2.6 Å³", "elastic_dipole_eV": {"HSE06": [12.9, 12.9, -3.3, 0.0, 0.0, 0.0], "DD-r²SCAN": [13.3, 13.3, -3.4, 0.0, 0.0, 0.0], "r²SCAN": [12.5, 12.5, -3.9, 0.0, 0.0, 0.0], "HSEsol": [12.6, 12.6, -4.0, 0.0, 0.0, 0.0]}, "relaxation_volume_Å3": {"HSE06": 4.4, "DD-r²SCAN": 4.3, "r²SCAN": 4.2, "HSEsol": 4.0}, "relaxation_volume_with_the_Fermi_level_at_the_conduction_band_Å3": {"HSE06": -12.0, "DD-r²SCAN": -11.8, "r²SCAN": -11.7, "HSEsol": -11.9}, "slopes_of_the_formation_energy": {"meV_per_%_of_biaxial_strain": {"(0 0 1)": {"HSE06": -275, "DD-r²SCAN": -282, "r²SCAN": -269, "HSEsol": -272}}, "meV_per_%_of_strain_under_uniaxial_stress": {"[1 0 0], [0 1 0], [1 1 0]": {"HSE06": -96, "DD-r²SCAN": -99, "r²SCAN": -95, "HSEsol": -96}}}}], "levels": [{"transition": "(0/-1)", "above_the_valence_band_eV": {"HSE06": 1.19, "DD-r²SCAN": 1.93, "HSEsol": 1.3}, "growth_of_its_distance_from_the_valence_band_meV_per_GPa": {"HSE06": 1, "DD-r²SCAN": 3, "HSEsol": 1}, "growth_of_its_distance_from_the_conduction_band_meV_per_GPa": {"HSE06": 50, "DD-r²SCAN": 47, "HSEsol": 49}}, {"transition": "(-1/-2)", "above_the_valence_band_eV": {"HSE06": 1.47, "DD-r²SCAN": 2.53, "HSEsol": 1.42}, "growth_of_its_distance_from_the_valence_band_meV_per_GPa": {"HSE06": 2, "DD-r²SCAN": 2, "HSEsol": 3}, "growth_of_its_distance_from_the_conduction_band_meV_per_GPa": {"HSE06": 49, "DD-r²SCAN": 49, "HSEsol": 47}}], "agreement_of_the_methods": "Each of the defect's volumes and slopes has 3 to 4 methods. Of the 17 that aren't close to zero, they agree on every sign, and their range is a median 6% of the largest size. They agree on the order of the charges' volumes.", "series_in_HSE06": {"hydrostatic_pressure": {"volume_change_%": [-1.5, 0.0, 1.5], "pressure_GPa": [3.99, 0.0, -3.74], "band_gap_eV": [8.369, 8.17, 7.973], "charge_0": {"change_in_formation_energy_meV": [88, 0, -97], "mean_distance_from_Li_to_its_4_nearest_O_Å": [1.858, 1.871, 1.885]}, "charge_-1": {"change_in_formation_energy_meV": [93, 0, -102], "mean_distance_from_Li_to_its_3_nearest_O_Å": [1.863, 1.874, 1.885]}, "charge_-2": {"change_in_formation_energy_meV": [103, 0, -111], "mean_distance_from_Li_to_its_3_nearest_O_Å": [1.898, 1.91, 1.923]}, "(0/-1)_above_the_valence_band_eV": [1.197, 1.191, 1.186], "(-1/-2)_above_the_valence_band_eV": [1.477, 1.467, 1.458]}, "biaxial_strain_on_(0 0 1)": {"strain_%": [-2.0, -1.0, 0.0, 1.0, 2.0], "stress_GPa": [-13.01, -6.29, 0.0, 5.88, 11.37], "volume_change_per_unit_strain": 1.52, "band_gap_eV": [8.594, 8.408, 8.17, 7.843, 7.519], "rise_of_the_valence_top_beyond_its_mean_slope_meV": [222, 88, 0, -2, -6], "charge_0": {"change_in_formation_energy_meV": [264, 143, 0, -166, -354], "mean_distance_from_Li_to_its_4_nearest_O_Å": [1.84, 1.855, 1.871, 1.888, 1.905]}, "charge_-1": {"change_in_formation_energy_meV": [108, 90, 0, -198, -411], "mean_distance_from_Li_to_its_3_nearest_O_Å": [1.839, 1.856, 1.874, 1.894, 1.914]}, "charge_-2": {"change_in_formation_energy_meV": [72, 92, 0, -280, -567], "mean_distance_from_Li_to_its_3_nearest_O_Å": [1.876, 1.892, 1.91, 1.929, 1.948]}, "(0/-1)_above_the_valence_band_eV": [1.035, 1.137, 1.191, 1.159, 1.135], "(-1/-2)_above_the_valence_band_eV": [1.431, 1.47, 1.467, 1.385, 1.311]}, "uniaxial_stress_along_[1 0 0]_unless_another_is_named": {"strain_%": [-1.0, 0.0, 1.0], "stress_GPa": [-4.3, 0.0, 4.23], "volume_change_per_unit_strain": 0.53, "band_gap_eV": [8.242, 8.17, 8.053], "rise_of_the_valence_top_beyond_its_mean_slope_meV": [40, 0, 0], "charge_0": {"direction": ["[1 1 0]", null, "[0 1 0]"], "change_in_formation_energy_meV": [11, 0, -91], "mean_distance_from_Li_to_its_4_nearest_O_Å": [1.864, 1.871, 1.88]}, "charge_-1": {"direction": ["[0 1 0]", null, "[1 0 0]"], "change_in_formation_energy_meV": [18, 0, -72], "mean_distance_from_Li_to_its_3_nearest_O_Å": [1.867, 1.874, 1.88]}, "charge_-2": {"change_in_formation_energy_meV": [13, 0, -100], "mean_distance_from_Li_to_its_3_nearest_O_Å": [1.904, 1.91, 1.916]}, "(0/-1)_above_the_valence_band_eV": [1.199, 1.191, 1.21], "(-1/-2)_above_the_valence_band_eV": [1.461, 1.467, 1.439]}}, "run_times": ["HSE06 relaxation and search for lower states of the perfect supercell, in the DFT code (190 atoms): 35 s on one H200.", "HSE06 relaxation and search for lower states, in the DFT code, 3 runs (190 atoms): 23 to 27 s each on one H200.", "HSE06 relaxations and searches for lower states under strain of the perfect supercell, in the DFT code (190 atoms): 43 s on one H100.", "HSE06 relaxations and searches for lower states under strain of the perfect supercell, in the DFT code, 4 runs (190 atoms): 38 to 74 s each on one H200.", "HSE06 relaxations and searches for lower states under strain, in the DFT code, 3 runs (190 atoms): 136 to 182 s each on one H200.", "DD-r²SCAN relaxation and search for lower states of the perfect supercell, in the DFT code (190 atoms): 36 s on one H200.", "DD-r²SCAN relaxation and search for lower states, in the DFT code, 3 runs (190 atoms): 38 to 47 s each on one H200.", "r²SCAN relaxation and search for lower states of the perfect supercell, in the DFT code (190 atoms): 118 s on 8 vCPUs (AMD EPYC).", "r²SCAN relaxation and search for lower states, in the DFT code, 3 runs (190 atoms): 182 to 1,113 s each on 8 vCPUs (AMD EPYC).", "HSEsol relaxation and search for lower states of the perfect supercell, in the DFT code (190 atoms): 35 s on one H200.", "HSEsol relaxation and search for lower states, in the DFT code, 3 runs (190 atoms): 34 to 52 s each on one H200."]}